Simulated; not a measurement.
{"material": "amorphous As₂₉Ga₈Si₅Se₅₈", "family": "chalcogenide glasses", "design": {"Ge": 0, "As": 29, "Sb": 0, "Si": 5, "Ga": 8, "chalcogens": {"Se": 100}}, "nominal_atomic_percent": {"As": 29, "Ga": 8, "Si": 5, "Se": 58.0}, "method": "One small cell of this glass, which a learned potential quenched from the melt. r²SCAN-D3 in the DFT code relaxed the atoms without spin, in a cell whose volume the potential had set, and HSE06 was run on the result. A gap lies between a cell's highest filled and lowest empty levels at Γ. The gap without tail states leaves about four orbitals per hundred atoms out of each band. The formation energy is from the elements' crystals, with no correction. The quench is many orders of magnitude faster than any real melt's, and the glass has no hydrogen or pores, so a deposited film may be denser or lighter. This composition may crystallise or unmix when it is really melted. In tests r²SCAN-D3 lowered the potential's resting cells by 20 to 75 meV/atom, so the potential's structures are approximate.", "check_against_measurements": "None of these values has been checked against measurements.", "atoms_in_the_cell": {"As": 23, "Ga": 7, "Se": 47, "Si": 4}, "shows_crystalline_order": false, "formation_energy_ev_per_atom": -0.212, "r2scan_gap_ev": 1.084, "r2scan_gap_without_tail_states_ev": 1.857, "hse06_gap_ev": 1.578, "hse06_gap_without_tail_states_ev": 2.39, "relaxation": {"converged": true, "steps": 8, "energy_change_ev": -1.398, "largest_force_left_ev_per_angstrom": 0.056}, "structure_from_the_learned_potential": {"cubic_cell_side_angstrom": 13.392, "positions_angstrom": {"As": [[6.472, 7.247, 6.085], [4.703, 6.925, 9.96], [6.89, 6.392, 8.507], [1.185, 8.291, 5.296], [6.927, 1.595, 11.219], [9.845, 7.467, 7.219], [13.286, 2.909, 2.955], [10.652, 10.992, 6.495], [9.564, 8.768, 2.124], [8.739, 7.823, 9.425], [3.741, 12.828, 8.292], [4.838, 7.508, 0.288], [3.295, 5.027, 9.024], [5.259, 10.878, 7.627], [3.222, 2.917, 4.116], [9.82, 0.579, 12.353], [10.975, 7.378, 12.325], [12.198, 7.891, 4.42], [12.534, 2.736, 12.74], [11.682, 1.51, 7.154], [11.431, 13.256, 3.89], [7.182, 0.844, 1.495], [8.759, 7.828, 13.361]], "Ga": [[0.042, 3.862, 9.046], [11.657, 10.866, 13.165], [5.76, 3.141, 7.888], [1.792, 9.213, 12.176], [1.102, 8.905, 1.772], [0.771, 5.036, 5.751], [2.637, 2.131, 10.761]], "Se": [[11.958, 4.079, 1.237], [13.389, 4.721, 11.432], [12.015, 13.052, 12.194], [11.288, 3.689, 8.046], [3.919, 10.239, 11.105], [1.55, 11.818, 8.575], [7.202, 8.898, 2.774], [1.309, 1.881, 8.848], [12.656, 12.134, 5.694], [1.295, 2.668, 5.59], [5.053, 10.927, 5.23], [11.923, 5.594, 5.01], [11.684, 9.016, 7.451], [10.408, 2.82, 11.65], [0.876, 8.562, 10.091], [4.28, 4.687, 6.871], [7.863, 4.239, 8.37], [2.361, 7.308, 0.221], [2.705, 0.176, 12.103], [2.054, 9.843, 3.717], [3.667, 9.016, 7.531], [6.944, 12.098, 4.48], [8.227, 8.927, 6.224], [3.711, 0.536, 3.991], [6.302, 12.645, 11.336], [9.578, 1.185, 1.321], [13.287, 0.528, 2.476], [2.246, 6.371, 4.414], [2.086, 3.235, 1.999], [10.928, 9.536, 11.31], [7.661, 5.633, 4.726], [10.426, 11.879, 8.737], [9.987, 6.073, 10.511], [2.262, 4.212, 11.943], [10.009, 11.034, 1.536], [6.984, 2.278, 3.463], [12.553, 7.557, 2.064], [10.81, 1.978, 4.917], [0.725, 10.806, 0.262], [5.52, 5.906, 11.976], [9.647, 0.622, 8.184], [4.965, 5.976, 2.169], [1.056, 5.895, 8.072], [6.338, 2.517, 13.361], [6.173, 0.959, 6.959], [8.565, 5.735, 1.163], [4.99, 2.783, 10.225]], "Si": [[2.486, 9.88, 9.264], [7.086, 6.602, 2.723], [5.873, 0.732, 4.705], [4.122, 12.56, 10.682]]}}, "structure_relaxed_by_dft": {"cubic_cell_side_angstrom": 13.392, "positions_angstrom": {"As": [[6.389, 7.226, 6.158], [4.741, 6.76, 9.865], [6.87, 6.396, 8.538], [1.146, 8.502, 5.288], [6.839, 1.694, 11.15], [9.705, 7.499, 7.21], [13.104, 2.73, 3.027], [10.494, 11.048, 6.883], [9.721, 8.58, 2.202], [8.715, 7.836, 9.473], [3.708, 12.896, 8.326], [4.998, 7.501, 0.156], [3.381, 4.844, 8.744], [5.352, 11.036, 7.649], [3.154, 2.862, 3.943], [9.69, 0.642, 12.33], [11.007, 7.173, 12.407], [12.281, 7.996, 4.295], [12.582, 2.717, 12.603], [11.688, 1.6, 7.194], [10.975, 13.265, 4.052], [6.976, 0.752, 1.335], [8.866, 7.658, 0.064]], "Ga": [[0.044, 3.94, 9.02], [11.593, 10.826, 13.285], [5.921, 3.102, 7.686], [1.825, 9.367, 12.129], [1.128, 9.027, 1.838], [0.952, 5.17, 5.589], [2.574, 2.228, 10.872]], "Se": [[11.798, 3.725, 1.172], [13.388, 4.776, 11.377], [11.824, 13.001, 12.275], [11.351, 3.86, 7.944], [3.945, 10.289, 11.078], [1.595, 11.782, 8.523], [7.276, 8.828, 2.698], [1.086, 1.834, 9.108], [12.319, 12.05, 5.662], [1.4, 2.818, 5.575], [5.038, 10.898, 5.25], [12.064, 5.804, 5.172], [11.589, 8.971, 7.46], [10.51, 2.698, 11.389], [1.0, 8.49, 10.083], [4.511, 4.697, 6.629], [7.863, 4.279, 8.505], [2.509, 7.556, 0.213], [2.9, 0.276, 12.204], [1.914, 10.129, 3.738], [3.904, 9.088, 7.573], [6.84, 12.077, 4.299], [8.061, 8.985, 6.291], [3.603, 0.489, 4.274], [6.444, 12.686, 11.097], [9.338, 1.23, 1.266], [12.966, 0.338, 2.748], [2.425, 6.653, 4.482], [1.842, 2.885, 1.914], [10.964, 9.394, 11.503], [7.583, 5.593, 4.813], [10.841, 12.002, 9.047], [10.034, 6.091, 10.431], [2.281, 4.423, 11.861], [10.216, 10.898, 1.816], [6.846, 2.227, 3.266], [12.775, 7.457, 1.966], [10.615, 2.071, 5.098], [0.722, 10.846, 0.24], [5.399, 5.691, 11.921], [9.781, 0.556, 8.32], [4.992, 6.058, 2.072], [1.264, 5.856, 8.014], [6.061, 2.465, 13.277], [6.577, 1.012, 6.801], [8.67, 5.607, 1.394], [4.93, 2.681, 9.983]], "Si": [[2.537, 9.875, 9.226], [7.128, 6.572, 2.77], [5.838, 0.717, 4.655], [4.191, 12.632, 10.688]]}}, "run_times": ["a learned potential's quench at 0.5 K/ps in LAMMPS, 4 melts to a run, 4 runs (400 atoms): 5,657 to 5,842 s each on 4 vCPUs (AMD EPYC).", "a learned potential's quench of 6 small cells in LAMMPS (81 atoms): 208 s on 4 vCPUs (AMD EPYC).", "r²SCAN-D3 relaxation, 6 runs (81 atoms): 57 to 414 s each on 16 vCPUs (AMD EPYC, Intel Xeon).", "r²SCAN-D3 single point, 6 runs (81 atoms): 9 to 54 s each on 16 vCPUs (AMD EPYC, Intel Xeon).", "HSE06 single point, 6 runs (81 atoms): 29 to 88 s each on 16 vCPUs (AMD EPYC, Intel Xeon)."]}